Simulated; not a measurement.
{"material": "I-42d MgGeAs₂(001) on Cmce Ba₂PdF₆(100)", "family": "junctions of semiconductors and insulators", "design": {"substrate": "Ba2PdF6", "film": "MgGeAs2", "fit": 1}, "method": "One abrupt interface between two stoichiometric slabs in vacuum, at 0 K, with the film strained to the substrate. Indices are on the axes of each space group's standard setting. Each crystal was relaxed beforehand in r²SCAN+rVV10 in VASP. The learned potential PET-MAD ranked its faces and endings, and with D3 chose the arrangement, and but for magnetic metals and some other magnets set the film's thinning and inner displacements and each slab's far face, which DFT holds as they are. r²SCAN+rVV10 in our DFT code (PAW, 480 eV, dipole correction) relaxed up to 6 Å on each side of the interface, and the same atoms of each slab alone, for up to three pairs of endings. The values are those of the pair with the highest work of separation less the cost of its two cuts, which is the potential's less what the bare slabs gain in DFT. Band edges are those of the unstrained bulk crystals in HSE06, plus any spin–orbit shift from r²SCAN in VASP, lined up by the atoms' potentials in each slab's middle, and followed to the interface along any field there.", "check_against_measurements": {"summary": "The valence offsets were compared with published measurements on 103 pairs, whatever face was measured, and the conduction offsets on 40, many of them derived from measured gaps. They were 0.91 and 0.93 eV off (root mean square). Half of the valence offsets were within 0.38 eV, but 19 missed by over 1 eV, and the worst by 3.9 eV. Sorted afterwards, those with a face that is said to be made neutral by a partly filled plane, or with a warning of a field, did no better than predicting no change, and those with a gap of over 6 eV were about 1.2 eV off. The work and the dipole are unchecked. About a fifth of the library was added after this comparison: most of its magnets, ordered alloys and semimetals, every crystal of over 24 atoms, and those with Pr, Nd or a noble gas.", "properties": {"valence offset": {"bar": "missed, with a mean error in a change of 0.92 eV, against a bar of 0.35 and 1.76 for predicting no change", "least_change_taken_as_resolved": "0.95 eV"}, "conduction offset": {"bar": "missed, with a mean error in a change of 0.70 eV, against a bar of 0.35 and 1.42 for predicting no change", "least_change_taken_as_resolved": "0.95 eV"}}}, "known_limit": "Our DFT code often warns that a k-mesh, which is shifted off Γ, lacks the crystal's symmetry. For 107 bulk crystals with that warning, the HSE06 gaps were within 0.1 eV of VASP's. Its effect on the slabs is untested.", "warnings": ["Nothing tests how far the two crystals would react in time, or whether this interface could be grown. Other faces, endings or oxygen contents can give very different values."], "caution": "Some of these results are doubtful; see the notes after them.", "substrate": {"formula": "Ba2PdF6", "space_group": "Cmce", "lattice_lengths_A": [17.05, 6.141, 6.14], "face": "(100)", "cells_in_the_ending": 1, "outer_planes_before_relaxing": "F₂, Ba₂ at 1.5 Å, F₄ at 2.9 Å (the cut goes through a plane of F₄, and leaves it partly filled, with F₂)", "on_the_relaxed_bare_face": "each element's outermost atom lies at a depth of 0.0 Å for F, 1.0 Å for Ba and 3.7 Å for Pd", "hse06_gap_eV": 4.02, "r2scan_rvv10_gap_without_spin_orbit_coupling_eV": 2.19, "spin_orbit_coupling_included": true, "bare_ionisation_energy_eV": 7.14, "bare_electron_affinity_eV": 3.12}, "film": {"formula": "MgGeAs2", "space_group": "I-42d", "lattice_lengths_A": [5.944, 5.944, 11.071], "face": "(001)", "cells_in_the_ending": 1, "outer_planes_before_relaxing": "As, MgGe at 1.4 Å, As₂ at 2.8 Å (the cut goes through a plane of As₂, and leaves it partly filled, with As)", "on_the_relaxed_bare_face": "each element's outermost atom lies at a depth of 0.0 Å for As, 1.0 Å for Ge and 1.3 Å for Mg", "note": "The lattice lengths are the unstrained crystal's, and the bare levels the strained film's.", "hse06_gap_eV": 1.51, "r2scan_rvv10_gap_without_spin_orbit_coupling_eV": 1.25, "spin_orbit_coupling_included": true, "bare_ionisation_energy_eV": 5.38, "bare_electron_affinity_eV": 3.87}, "fit": "1 cell of MgGeAs₂(001) on 1 of Ba₂PdF₆(100), with [100] along [001], in 37.7 Å² and 86 atoms; the film is strained by +3.3% and +3.3% in the plane and −4.8% along its normal", "values": {"valence_offset_eV": 2.77, "conduction_offset_eV": 0.26, "work_of_separation_J_per_m2": 1.21, "shortest_distance_across_A": 1.91, "interface_dipole_eV": 1.01, "alignment": "staggered (type II), with the lower conduction edge in Ba₂PdF₆ and the higher valence edge in MgGeAs₂"}, "standard_errors": {}, "definitions": {"valence_offset_eV": "The film's valence edge less the substrate's.", "conduction_offset_eV": "The film's conduction edge less the substrate's.", "work_of_separation_J_per_m2": "The energy to part the interface into two relaxed slabs, with the film still strained.", "shortest_distance_across_A": "The shortest distance between an atom of the substrate and one of the film.", "interface_dipole_eV": "How far joining raises the film's levels against the substrate's, from where a common vacuum level puts them."}, "search": ["the learned potential PET-MAD, with D3's dispersion, relaxed 32 placings, and has a work of separation of 1.37 J/m² for this one", "Ba₂PdF₆ ends, before relaxing and in one cell of its face, in F₂, Ba₂ at 1.5 Å, F₄ at 2.9 Å (the cut goes through a plane of F₄, and leaves it partly filled, with F₂)", "MgGeAs₂ ends, before relaxing and in one cell of its face, in As, MgGe at 1.4 Å, As₂ at 2.8 Å (the cut goes through a plane of As₂, and leaves it partly filled, with As)"], "other_endings": [], "bonding": "shortest distance across 1.91 Å (Mg–F, the film's atom first); contacts within 1.17 times their covalent radii and 0.7 Å of both atoms' shortest: Mg–F 5.3 per nm² at 1.91–1.96 Å, As–Ba 5.3 per nm² at 3.36–3.43 Å, Ge–Ba 2.7 per nm² at 3.82 Å", "structure": {"cell_A": [[6.14, 0.0, 0.0], [0.0, 6.141, 0.0], [0.0, 0.0, 60.48]], "symbols": "F F Ba Ba F F F F Pd Pd F F F F Ba Ba F F F F Ba Ba F F F F Pd Pd F F F F Ba Ba F F F F Ba Ba F F F F Pd Pd F F F F Ba Ba F F As Mg Ge As As Mg Ge As As Mg Ge As As Mg Ge As As Mg Ge As As Mg Ge As As Mg Ge As As Mg Ge As", "substrate_atoms": 54, "positions_from_the_learned_potential_A": [[4.66, 4.65, 6.92], [1.49, 1.49, 6.92], [3.07, 6.14, 8.14], [0.01, 3.07, 8.14], [4.07, 4.06, 9.55], [5.14, 1.0, 9.49], [2.09, 2.08, 9.54], [1.0, 5.14, 9.48], [3.07, 3.07, 10.93], [0.0, 0.0, 10.9], [2.08, 2.09, 12.31], [0.99, 5.16, 12.31], [4.06, 4.05, 12.31], [5.15, 0.98, 12.31], [3.07, 0.0, 13.64], [0.0, 3.07, 13.64], [4.6, 1.57, 15.17], [1.53, 1.5, 15.17], [1.53, 4.57, 15.17], [4.6, 4.64, 15.17], [3.07, 3.07, 16.7], [0.0, 0.0, 16.7], [4.06, 0.98, 18.03], [5.15, 4.05, 18.03], [2.08, 5.16, 18.03], [0.99, 2.09, 18.03], [3.07, 0.0, 19.43], [0.0, 3.07, 19.43], [2.08, 5.16, 20.84], [0.99, 2.09, 20.84], [4.06, 0.98, 20.84], [5.15, 4.05, 20.84], [3.07, 3.07, 22.17], [0.0, 0.0, 22.17], [4.6, 4.64, 23.69], [1.53, 4.57, 23.69], [1.53, 1.5, 23.69], [4.6, 1.57, 23.69], [3.07, 0.0, 25.22], [0.0, 3.07, 25.22], [4.02, 3.98, 26.55], [5.21, 0.94, 26.54], [2.03, 2.04, 26.69], [1.02, 5.08, 26.67], [3.06, 3.08, 28.01], [0.06, 0.05, 27.99], [2.05, 2.3, 29.56], [0.96, 5.24, 29.5], [4.17, 4.06, 29.34], [5.34, 1.24, 29.32], [3.22, 0.11, 30.26], [6.09, 3.22, 30.85], [4.52, 1.57, 32.05], [4.66, 5.02, 32.11], [2.42, 3.11, 53.56], [1.67, 1.09, 52.19], [3.93, 3.54, 51.93], [3.04, 5.48, 50.79], [5.76, 2.31, 50.87], [1.29, 3.92, 49.52], [4.42, 0.83, 49.45], [5.92, 5.61, 48.15], [2.86, 2.2, 48.15], [4.39, 3.91, 46.83], [1.32, 0.84, 46.84], [6.1, 2.37, 45.52], [2.69, 5.45, 45.52], [4.39, 0.84, 44.2], [1.32, 3.91, 44.2], [2.86, 2.54, 42.88], [5.93, 5.27, 42.88], [1.32, 0.84, 41.56], [4.39, 3.91, 41.57], [3.03, 5.44, 40.25], [5.76, 2.38, 40.24], [1.32, 3.91, 38.93], [4.39, 0.84, 38.93], [5.85, 5.53, 37.56], [2.86, 2.23, 37.67], [4.32, 3.75, 36.05], [1.27, 0.88, 36.4], [0.11, 2.38, 34.92], [2.84, 5.81, 34.92], [5.11, 0.31, 33.34], [2.2, 3.37, 34.04], [1.44, 5.48, 33.02]], "relaxed_positions_A": [[4.66, 4.65, 6.92], [1.49, 1.49, 6.92], [3.07, 6.14, 8.14], [0.01, 3.07, 8.14], [4.07, 4.06, 9.55], [5.14, 1.0, 9.49], [2.09, 2.08, 9.54], [1.0, 5.14, 9.48], [3.07, 3.07, 10.93], [0.0, 0.0, 10.9], [2.08, 2.09, 12.31], [0.99, 5.16, 12.31], [4.06, 4.05, 12.31], [5.15, 0.98, 12.31], [3.07, 0.0, 13.64], [0.0, 3.07, 13.64], [4.6, 1.57, 15.17], [1.53, 1.5, 15.17], [1.53, 4.57, 15.17], [4.6, 4.64, 15.17], [3.07, 3.07, 16.7], [0.0, 0.0, 16.7], [4.06, 0.98, 18.03], [5.15, 4.05, 18.03], [2.08, 5.16, 18.03], [0.99, 2.09, 18.03], [3.07, 0.0, 19.43], [0.0, 3.07, 19.43], [2.08, 5.16, 20.84], [0.99, 2.09, 20.84], [4.06, 0.98, 20.84], [5.15, 4.05, 20.84], [3.07, 3.07, 22.17], [0.0, 0.0, 22.17], [4.6, 4.64, 23.69], [1.53, 4.57, 23.69], [1.53, 1.5, 23.69], [4.6, 1.57, 23.69], [3.07, 0.0, 25.22], [0.0, 3.07, 25.22], [3.98, 3.94, 26.47], [5.24, 0.91, 26.47], [1.99, 2.0, 26.68], [1.04, 5.05, 26.65], [3.04, 3.07, 28.0], [0.08, 0.04, 27.96], [2.05, 2.31, 29.57], [0.94, 5.24, 29.5], [4.21, 4.06, 29.29], [5.33, 1.26, 29.26], [3.23, 0.09, 30.26], [6.08, 3.21, 30.89], [4.51, 1.55, 32.01], [4.67, 5.04, 32.07], [2.41, 3.11, 53.56], [1.66, 1.09, 52.18], [3.92, 3.53, 51.93], [3.03, 5.47, 50.79], [5.75, 2.3, 50.87], [1.28, 3.91, 49.52], [4.41, 0.83, 49.44], [5.92, 5.6, 48.15], [2.85, 2.2, 48.15], [4.38, 3.9, 46.83], [1.31, 0.83, 46.84], [6.09, 2.36, 45.51], [2.68, 5.44, 45.51], [4.38, 0.83, 44.19], [1.31, 3.9, 44.2], [2.85, 2.53, 42.88], [5.92, 5.27, 42.88], [1.31, 0.83, 41.56], [4.38, 3.9, 41.56], [3.02, 5.44, 40.24], [5.75, 2.37, 40.24], [1.31, 3.9, 38.92], [4.38, 0.83, 38.93], [5.86, 5.54, 37.56], [2.85, 2.22, 37.65], [4.36, 3.78, 36.1], [1.27, 0.88, 36.36], [0.09, 2.38, 34.89], [2.85, 5.78, 34.9], [5.06, 0.32, 33.36], [2.2, 3.34, 33.97], [1.42, 5.49, 33.0]], "largest_force_eV_per_A": 0.028}, "notes_on_the_results": {"warnings": ["The slab of Ba₂PdF₆ carries a field, by which its levels are put 0.21 eV lower at the interface than in its middle. The values are less sure for that.", "Ba₂PdF₆'s bare levels, and so the dipole, are those of its partly filled plane, and may be far from a real surface's. So may the line-up, where the crystals hardly bond.", "The slab of MgGeAs₂ carries a field, by which its levels are put 0.14 eV higher at the interface than in its middle. The values are less sure for that.", "MgGeAs₂'s bare levels, and so the dipole, are those of its partly filled plane, and may be far from a real surface's. So may the line-up, where the crystals hardly bond.", "The joined cell has next to no gap in r²SCAN, so the offsets depend on how the states there are filled.", "The joined cell has rearranged, moving an atom of F in Ba₂PdF₆ by 3.0 Å and an atom of As in MgGeAs₂ by 1.8 Å, and another search could end elsewhere.", "Alone, the slab of Ba₂PdF₆ has rearranged, moving an atom of F by 2.6 Å. Its bare levels are that slab's, and the work is measured against it.", "Alone, the slab of MgGeAs₂ has rearranged, moving an atom of As by 1.6 Å, much as in the joined cell. Its bare levels are that slab's, and the work is measured against it."]}, "run_times": ["structure search with the learned potential PET-MAD and D3 (86 atoms): 222 s on 16 vCPUs (AMD EPYC).", "r²SCAN+rVV10 potentials and edges of a bulk crystal in our DFT code, 2 runs (8 to 18 atoms): 6 to 8 s each on 16 vCPUs (AMD EPYC).", "HSE06 band edges of a bulk crystal in our DFT code, 2 runs (8 to 18 atoms): 13 to 21 s each on 16 vCPUs (AMD EPYC).", "r²SCAN+rVV10 relaxation of a slab in our DFT code, 3 runs (32 to 86 atoms): 81 to 789 s each on 16 vCPUs (Intel Xeon).", "r²SCAN+rVV10 single point of a slab in our DFT code, 3 runs (32 to 86 atoms): 30 to 255 s each on 16 vCPUs (Intel Xeon)."]}